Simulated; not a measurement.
{"title": "Hf dissolved in V₂AlC", "series": ["Guests in V₂AlC, on the Al site", "Guests in V₂AlC, on the V site", "Hf in conducting carbides, on a metal's site"], "method": "Plane-wave PAW DFT in our DFT code, in a neutral periodic cell of the ideal crystal, of fixed size, at 0 K, with no zero-point energy or spin–orbit coupling. The learned potential PET-OMat-S 1.0 proposed starting structures, and gives none of the values. r²SCAN relaxed them with quicker settings: a 2×2×2 k-mesh, a smearing of 0.2 eV, coarser grids, larger cores for a host's late metals, and plane waves that fade out around 390 eV. r²SCAN's energies are single points at those structures, on a 6×6×5 mesh (interpolated from a coarser one) with that cutoff at 390 eV and a search for lower electronic and magnetic states, and are extrapolated from a smearing of 0.1 eV to none. PBEsol, RPBE and optB86b-vdW gave single points on the coarse mesh, with spin only where r²SCAN has moments and with those structures stretched to each one's own lattice, and take r²SCAN's correction for the mesh.", "definitions": "A solution energy is that of putting one guest atom in the crystal, and is positive where that costs energy. The guest comes from hexagonal close-packed Hf. A removed host atom joins its own pure element (body-centred cubic V; face-centred cubic Al; diamond), so energies for different sites aren't for one equilibrium. A relaxation volume is by how much the defect would swell the crystal at a fixed shape (which the bulk modulus also assumes), from the cell's pressure. The strain energy is roughly what that swelling would take off the solution energy, and hasn't been taken off.", "known_errors": "These solution energies haven't been checked against measurements. In tests, a final mesh 1.6 times as dense moved 9 solution energies by 0.03 eV on average (0.9% of their size, and 0.06 eV at most). Cells of twice the size moved 15 solution energies by 0.05 eV on average (1.4% of their size, and 0.19 eV at most). VASP in our DFT code's place moved 9 solution energies by 0.01 eV on average (0.3% of their size, and 0.03 eV at most).", "host": {"name": "V₂AlC", "structure": "layered MAX phase", "space_group": "P6_3/mmc (194)", "r²SCAN lattice constants, Å": [2.886, 2.886, 13.119], "r²SCAN bulk modulus, GPa": 185, "supercell": "128 sites, at least 11.54 Å from their images", "formation energy, eV per atom": {"r²SCAN": -0.62, "PBEsol": -0.58, "RPBE": -0.56, "optB86b-vdW": -0.57}}, "sites": {"on the V site": {"solution energy, eV": {"against pure V": {"r²SCAN": 0.34, "PBEsol": 0.37, "RPBE": 0.35, "optB86b-vdW": 0.31}}, "agreement": "r²SCAN, PBEsol, RPBE and optB86b-vdW put it from 0.31 to 0.37 eV, a spread of 18% of r²SCAN's value.", "in r²SCAN": {"guest's nearest atoms' distances, Å": {"C": [2.17, 2.17, 2.17], "Al": [2.75, 2.75, 2.75]}, "guest's moment, μB": 0.0, "relaxation volume, Å³": 9.1, "those distances in the perfect crystal, Å": {"C": [2.01, 2.01, 2.01]}, "guest's distance from the site, Å": 0.15, "largest move of a host atom, Å": 0.15, "strain energy of the fixed cell, eV": 0.03, "atoms around the guest (x y z from it, Å)": "C 1.49 0.86 -1.31; C -1.49 0.86 -1.31; C 0.00 -1.72 -1.31; Al -1.55 -0.89 2.09; Al 0.00 1.79 2.09; Al 1.55 -0.89 2.09; V -1.46 2.52 -0.16; V 1.45 -2.53 -0.16; V -2.92 0.00 -0.16; V -1.45 -2.53 -0.16; V 1.46 2.52 -0.16; V 2.92 0.00 -0.16; V 0.00 1.67 -2.41; V 1.45 -0.84 -2.41; V -1.45 -0.84 -2.41"}}, "on the Al site": {"solution energy, eV": {"against pure Al": {"r²SCAN": 0.92, "PBEsol": 0.95, "RPBE": 0.93, "optB86b-vdW": 0.92}}, "agreement": "r²SCAN, PBEsol, RPBE and optB86b-vdW put it from 0.92 to 0.95 eV, a spread of 3% of r²SCAN's value.", "in r²SCAN": {"guest's nearest atoms' distances, Å": {"V": [2.78, 2.78, 2.78, 2.78, 2.78, 2.78], "Al": [2.91, 2.91, 2.91, 2.91, 2.91, 2.91]}, "guest's moment, μB": 0.0, "relaxation volume, Å³": 6.9, "those distances in the perfect crystal, Å": {"V": [2.72, 2.72, 2.72, 2.72, 2.72, 2.72], "Al": [2.89, 2.89, 2.89, 2.89, 2.89, 2.89]}, "guest's distance from the site, Å": 0.0, "largest move of a host atom, Å": 0.05, "strain energy of the fixed cell, eV": 0.02, "atoms around the guest (x y z from it, Å)": "V 1.46 0.85 2.20; V 1.46 0.85 -2.20; V -1.47 0.84 2.20; V 0.00 -1.69 2.20; V 0.00 -1.69 -2.20; V -1.47 0.84 -2.20; Al 2.91 0.03 0.00; Al 1.48 2.50 0.00; Al -1.48 2.50 0.00; Al 1.42 -2.54 0.00; Al -2.91 0.03 0.00; Al -1.43 -2.54 0.00"}}}, "run_times": ["r²SCAN relaxation of the perfect supercell, in our DFT code (128 atoms): 65 s on 16 vCPUs (AMD EPYC).", "r²SCAN single points at the full cutoff, on the fine mesh with a search for lower electronic states, and on the coarse mesh, in our DFT code (128 atoms): 1,558 s on 16 vCPUs (AMD EPYC).", "single points in PBEsol, RPBE, optB86b-vdW, in our DFT code (128 atoms): 207 s on 8 vCPUs (AMD EPYC).", "relaxations of a reference crystal or molecule in each functional, in our DFT code, 10 runs (1 to 8 atoms): 4 to 51 s each on 8 vCPUs (AMD EPYC, Intel Xeon).", "a search for single sites' forms with the learned potential PET-OMat-S 1.0, which only proposes structures, 2 runs (128 atoms): 49 to 59 s each on 4 vCPUs (Intel Xeon).", "r²SCAN relaxations of one site, in our DFT code, 2 runs (128 atoms): 96 to 112 s each on 8 vCPUs (AMD EPYC 9755).", "r²SCAN single points at the full cutoff, on the fine mesh with a search for lower electronic states, and on the coarse mesh, in our DFT code, 2 runs (128 atoms): 56 to 66 s each on one H100.", "single points in PBEsol, RPBE, optB86b-vdW, in our DFT code, 2 runs (128 atoms): 11 to 14 s each on one H100."]}